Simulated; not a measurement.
{"formula": "K3YTe2O9", "space_group": "P6_3/mmc", "property": "orbital make-up of the electronic states", "method": {"name": "r²SCAN, with Löwdin's projections of the states", "program": "our DFT code", "known_error": "In our tests on 61 crystals, our DFT code and VASP agreed within 0.05 eV on a centre and 1 point on a share nine times in ten, but another choice of orbitals often changes a share by 10 to 60% of itself, and typically moves a centre by 0.1 eV, or by 0.3 for an early metal's d and 0.7 for a metal's p."}, "notes": ["Our DFT code projects the states on free atoms' orbitals, made orthogonal by Löwdin's method, and our own script averages over energy, so counts and shares are approximate.", "A shell's centre is the mean energy of the middle 80% of its filled states, over all its element's atoms, and its marks are the means around their 10% and 90% points. Its count includes its share of the bonds, so a formally empty shell has one too.", "What a shell has below the lowest energy that is counted, as in the 2s bands of N, O and F, is left out, so its count can be short.", "Energies are from the valence-band top, and states are counted down to −12 eV, or −17 for K 3p and Te 5s. A shell may have gaps between its marks, so its centre is a mean and needn't be a level. Weight in a distant band can pull a mark far out, and the centre too.", "The shares of the highest filled and the lowest empty state are means over any states that are degenerate with them. Those within 0.3 eV can differ, since a flatter band nearby can outweigh that state.", "The d shell of Y is wide enough to take in part of the neighbours' states, so its weight in the filled states can be too high.", "These states are calculated without spin–orbit coupling, which would split Te 5p.", "The remaining notes are on the crystal's structure and ground state.", "The gap in r²SCAN is typically 20 to 30% too narrow, by our tests."], "caution": "Some of these results are doubtful; see the notes after them.", "values": {"filled_shells": {"K 3p": {"electrons_per_atom": 6.0, "centre_eV": -11.52, "lower_mark_eV": -11.7, "upper_mark_eV": -11.3}, "Y 4d": {"electrons_per_atom": 1.3, "centre_eV": -2.9, "lower_mark_eV": -6.7, "upper_mark_eV": -1.4}, "Te 5s": {"electrons_per_atom": 0.7, "centre_eV": -9.21, "lower_mark_eV": -9.8, "upper_mark_eV": -8.4}, "Te 5p": {"electrons_per_atom": 1.3, "centre_eV": -5.07, "lower_mark_eV": -5.6, "upper_mark_eV": -4.1}, "O 2p": {"electrons_per_atom": 5.0, "centre_eV": -2.11, "lower_mark_eV": -5.4, "upper_mark_eV": -0.6}}, "shares_within_0.3_eV_of_the_valence_band_top_percent": {"O 2p": 99, "the rest": 1}, "shares_within_0.3_eV_of_the_conduction_band_bottom_percent": {"O 2p": 36, "Te 5s": 24, "the rest": 40}, "shares_of_the_highest_filled_state_percent": {"O 2p": 100}, "shares_of_the_lowest_empty_state_percent": {"O 2p": 32, "Te 5s": 23, "the rest": 45}}, "structure": {"cell": {"a": 5.953, "c": 14.536}, "sites": [["K", "2b", 0, 0, 0.25], ["K", "4f", "1/3", "2/3", 0.1058], ["Y", "2a", 0, 0, 0], ["Te", "4f", "1/3", "2/3", 0.6527], ["O", "6h", 0.5263, 0.0526, 0.25], ["O", "12k", 0.1766, 0.3532, 0.5886]], "relaxed_in": "r²SCAN", "starting_structure": "a guess, made by putting other elements into another crystal's structure, and relaxing or resizing it with learned potentials"}, "ground_state": {"method": "r²SCAN", "program": "our DFT code", "energy_above_hull_meV_per_atom": 0, "magnetic_order": "none"}, "notes_on_the_results": {"notes": ["The highest energy at which K 3p holds most of the states is −11.24 eV, and the next band begins 1.35 eV above that.", "The rest of the states lies in shells that aren't named, such as most elements' outer s, or in no orbital, as between the atoms. At the conduction-band bottom it is so large that the named shells are a poor description. Most metals' empty p shells aren't projected on, so their neighbours' counts and shares take in part of that weight."]}, "run_times": {"this_property": ["Our DFT code, r²SCAN single point with density of states (30 atoms, 75 k-points, 484-point k-mesh for the density of states): 47 s on 16 vCPUs (Intel Xeon)."]}}